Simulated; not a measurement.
{"material": "Fm-3m SnTe(111) on P6₃/mmc BN(0001)", "family": "junctions of semiconductors and insulators", "design": {"substrate": "BN", "film": "SnTe", "fit": 1}, "method": "One abrupt interface between two stoichiometric slabs in vacuum, at 0 K, with the film strained to the substrate. Indices are on the axes of each space group's standard setting. Each crystal was relaxed beforehand in r²SCAN+rVV10 in VASP. The learned potential PET-MAD ranked its faces and endings, and with D3 chose the arrangement, and but for magnetic metals and some other magnets set the film's thinning and inner displacements and each slab's far face, which DFT holds as they are. r²SCAN+rVV10 in our DFT code (PAW, 480 eV, dipole correction) relaxed up to 6 Å on each side of the interface, and the same atoms of each slab alone, for up to three pairs of endings. The values are those of the pair with the highest work of separation less the cost of its two cuts, which is the potential's less what the bare slabs gain in DFT. Band edges are those of the unstrained bulk crystals in HSE06, plus any spin–orbit shift, lined up by the atoms' potentials in each slab's middle, and followed to the interface along any field there. The spin–orbit shifts of SnTe are HSE06's own, on that build. They're how far the whole zone's edges move, against the mean potential, when the coupling is turned on.", "check_against_measurements": {"summary": "The valence offsets were compared with published measurements on 103 pairs, whatever face was measured, and the conduction offsets on 40, many of them derived from measured gaps. They were 0.91 and 0.93 eV off (root mean square). Half of the valence offsets were within 0.38 eV, but 19 missed by over 1 eV, and the worst by 3.9 eV. Sorted afterwards, those with a face that is said to be made neutral by a partly filled plane, or with a warning of a field, did no better than predicting no change, and those with a gap of over 6 eV were about 1.2 eV off. The work and the dipole are unchecked. About a fifth of the library was added after this comparison: most of its magnets, ordered alloys and semimetals, every crystal of over 24 atoms, and those with Pr, Nd or a noble gas.", "properties": {"valence offset": {"bar": "missed, with a mean error in a change of 0.92 eV, against a bar of 0.35 and 1.76 for predicting no change", "least_change_taken_as_resolved": "0.95 eV"}, "conduction offset": {"bar": "missed, with a mean error in a change of 0.70 eV, against a bar of 0.35 and 1.42 for predicting no change", "least_change_taken_as_resolved": "0.95 eV"}}}, "known_limit": "Our DFT code often warns that a k-mesh, which is shifted off Γ, lacks the crystal's symmetry. For 107 bulk crystals with that warning, the HSE06 gaps were within 0.1 eV of VASP's. Its effect on the slabs is untested.", "warnings": ["Nothing tests how far the two crystals would react in time, or whether this interface could be grown. Other faces, endings or oxygen contents can give very different values."], "caution": "Some of these results are doubtful; see the notes after them.", "substrate": {"formula": "BN", "space_group": "P6_3/mmc", "lattice_lengths_A": [2.502, 2.502, 6.471], "face": "(0001)", "cells_in_the_ending": 1, "outer_planes_before_relaxing": "BN, BN at 3.2 Å", "on_the_relaxed_bare_face": "each element's outermost atom lies at a depth of 0.0 Å for B and 0.0 Å for N", "hse06_gap_eV": 5.5, "r2scan_rvv10_gap_without_spin_orbit_coupling_eV": 4.72, "spin_orbit_coupling_included": false, "bare_ionisation_energy_eV": 6.57, "bare_electron_affinity_eV": 1.07}, "film": {"formula": "SnTe", "space_group": "Fm-3m", "lattice_lengths_A": [6.337, 6.337, 6.337], "face": "(111)", "cells_in_the_ending": 2, "outer_planes_before_relaxing": "Sn, Te₂ at 1.8 Å", "on_the_relaxed_bare_face": "each element's outermost atom lies at a depth of 0.0 Å for Sn and 1.4 Å for Te", "note": "The lattice lengths are the unstrained crystal's, and the bare levels the strained film's.", "hse06_gap_eV": null, "r2scan_rvv10_gap_without_spin_orbit_coupling_eV": 0.06, "spin_orbit_coupling_included": true, "bare_ionisation_energy_eV": null, "bare_electron_affinity_eV": null}, "fit": "4 cells of SnTe(111) on 13 of BN(0001), with [1-10] along [7-5-20], in 70.5 Å² and 212 atoms; the film is strained by +0.7% and +0.7% in the plane and −0.9% along its normal", "values": {"valence_offset_eV": null, "conduction_offset_eV": null, "work_of_separation_J_per_m2": 0.2, "shortest_distance_across_A": 3.46, "interface_dipole_eV": 0.28, "alignment": null}, "standard_errors": {}, "definitions": {"valence_offset_eV": "The film's valence edge less the substrate's.", "conduction_offset_eV": "The film's conduction edge less the substrate's.", "work_of_separation_J_per_m2": "The energy to part the interface into two relaxed slabs, with the film still strained.", "shortest_distance_across_A": "The shortest distance between an atom of the substrate and one of the film.", "interface_dipole_eV": "How far joining raises the film's levels against the substrate's, from where a common vacuum level puts them."}, "search": ["the learned potential PET-MAD, with D3's dispersion, relaxed 32 placings, and has a work of separation of 0.18 J/m² for this one", "BN ends, before relaxing and in one cell of its face, in BN, BN at 3.2 Å", "SnTe(111) is made neutral by a partly filled outer plane, and ends, before relaxing and in 2 cells of its face, in Sn, Te₂ at 1.8 Å"], "other_endings": [], "bonding": "shortest distance across 3.46 Å (Sn–B, the film's atom first); contacts within 1.17 times their covalent radii and 0.7 Å of both atoms' shortest: none", "structure": {"cell_A": [[-2.502, 8.668, 0.0], [-6.256, -6.501, 0.0], [0.0, 0.0, 60.48]], "symbols": "B N B N B N B N B N B N B N B N B N B N B N B N B N B N B N B N B N B N B N B N B N B N B N B N B N B N B N B N B N B N B N B N B N B N B N B N B N B N B N B N B N B N B N B N B N B N B N B N B N B N B N B N B N B N B N B N B N B N B N B N B N B N B N B N B N B N B N B N B N B N B N B N B N B N B N B N B N B N Sn Te Te Sn Sn Te Te Sn Sn Te Te Sn Sn Te Te Sn Sn Te Te Sn Sn Te Te Sn Sn Te Te Sn Sn Te Te Sn Sn Te Te Sn Sn Te Te Sn Sn Te Te Sn Sn Te Te Sn Sn Te Te Sn Sn Te Te Sn", "substrate_atoms": 156, "positions_from_the_learned_potential_A": [[-4.99, -2.89, 7.78], [-3.74, -3.61, 7.78], [-3.76, -3.62, 11.1], [-5.01, -2.9, 11.1], [-5.0, -2.89, 14.47], [-3.75, -3.61, 14.47], [-3.75, -3.61, 17.7], [-5.0, -2.89, 17.7], [-5.0, -2.88, 21.06], [-3.75, -3.6, 21.07], [-3.8, -3.55, 24.44], [-5.05, -2.83, 24.44], [-6.24, -0.72, 7.78], [-4.99, -1.44, 7.78], [-5.01, -1.45, 11.1], [-6.27, -0.73, 11.1], [-6.26, -0.72, 14.47], [-5.0, -1.44, 14.47], [-5.0, -1.44, 17.7], [-6.26, -0.72, 17.7], [-6.26, -0.71, 21.06], [-5.01, -1.43, 21.06], [-5.05, -1.38, 24.45], [-6.3, -0.66, 24.44], [-7.49, 1.44, 7.78], [-6.24, 0.72, 7.78], [-6.27, 0.71, 11.1], [-7.52, 1.44, 11.1], [-7.51, 1.44, 14.47], [-6.26, 0.72, 14.47], [-6.26, 0.72, 17.7], [-7.51, 1.44, 17.7], [-7.51, 1.46, 21.06], [-6.26, 0.74, 21.07], [-6.3, 0.78, 24.44], [-7.55, 1.51, 24.42], [-3.74, -0.72, 7.78], [-2.49, -1.44, 7.78], [-2.51, -1.45, 11.1], [-3.76, -0.73, 11.1], [-3.75, -0.72, 14.47], [-2.5, -1.44, 14.47], [-2.5, -1.44, 17.7], [-3.75, -0.72, 17.7], [-3.75, -0.71, 21.06], [-2.5, -1.43, 21.06], [-2.55, -1.38, 24.42], [-3.8, -0.66, 24.46], [-4.99, 1.44, 7.78], [-3.74, 0.72, 7.78], [-3.76, 0.71, 11.1], [-5.01, 1.44, 11.1], [-5.0, 1.44, 14.47], [-3.75, 0.72, 14.47], [-3.75, 0.72, 17.7], [-5.0, 1.44, 17.7], [-5.01, 1.46, 21.07], [-3.75, 0.74, 21.06], [-3.8, 0.78, 24.44], [-5.05, 1.51, 24.44], [-6.24, 3.61, 7.78], [-4.99, 2.89, 7.78], [-5.01, 2.88, 11.1], [-6.27, 3.6, 11.1], [-6.26, 3.61, 14.47], [-5.0, 2.89, 14.47], [-5.0, 2.89, 17.7], [-6.26, 3.61, 17.7], [-6.26, 3.63, 21.07], [-5.0, 2.9, 21.06], [-5.05, 2.95, 24.43], [-6.3, 3.67, 24.43], [-2.49, 1.44, 7.78], [-1.23, 0.72, 7.78], [-1.26, 0.71, 11.1], [-2.51, 1.44, 11.1], [-2.5, 1.44, 14.47], [-1.25, 0.72, 14.47], [-1.25, 0.72, 17.7], [-2.5, 1.44, 17.7], [-2.5, 1.46, 21.06], [-1.25, 0.74, 21.06], [-1.29, 0.78, 24.41], [-2.55, 1.51, 24.41], [-3.74, 3.61, 7.78], [-2.49, 2.89, 7.78], [-2.51, 2.88, 11.1], [-3.76, 3.6, 11.1], [-3.75, 3.61, 14.47], [-2.5, 2.89, 14.47], [-2.5, 2.89, 17.7], [-3.75, 3.61, 17.7], [-3.75, 3.63, 21.06], [-2.5, 2.9, 21.06], [-2.54, 2.95, 24.41], [-3.8, 3.67, 24.41], [-4.99, 5.78, 7.78], [-3.74, 5.06, 7.78], [-3.76, 5.05, 11.1], [-5.01, 5.77, 11.1], [-5.0, 5.78, 14.47], [-3.75, 5.06, 14.47], [-3.75, 5.06, 17.7], [-5.0, 5.78, 17.7], [-5.0, 5.79, 21.06], [-3.75, 5.07, 21.06], [-3.8, 5.12, 24.4], [-5.05, 5.84, 24.42], [-6.24, -5.06, 7.78], [-7.49, 2.89, 7.78], [-7.52, 2.88, 11.1], [-6.27, -5.07, 11.1], [-6.26, -5.06, 14.47], [-7.51, 2.89, 14.47], [-7.51, 2.89, 17.7], [-6.26, -5.06, 17.7], [-6.26, -5.04, 21.06], [-7.51, 2.9, 21.06], [-7.55, 2.95, 24.43], [-6.3, -4.99, 24.41], [-1.23, 3.61, 7.78], [-6.24, -3.61, 7.78], [-6.27, -3.62, 11.1], [-1.26, 3.6, 11.1], [-1.25, 3.61, 14.47], [-6.26, -3.61, 14.47], [-6.26, -3.61, 17.7], [-1.25, 3.61, 17.7], [-1.25, 3.63, 21.06], [-6.26, -3.6, 21.06], [-6.3, -3.55, 24.43], [-1.29, 3.67, 24.41], [-2.49, 5.78, 7.78], [-7.49, -1.44, 7.78], [-7.52, -1.45, 11.1], [-2.51, 5.77, 11.1], [-2.5, 5.78, 14.47], [-7.51, -1.44, 14.47], [-7.51, -1.44, 17.7], [-2.5, 5.78, 17.7], [-2.5, 5.79, 21.06], [-7.51, -1.43, 21.06], [-7.55, -1.38, 24.41], [-2.55, 5.84, 24.39], [-1.23, -0.72, 7.78], [-2.49, 7.22, 7.78], [-2.51, 7.21, 11.1], [-1.26, -0.73, 11.1], [-1.25, -0.72, 14.47], [-2.5, 7.22, 14.47], [-2.5, 7.22, 17.7], [-1.25, -0.72, 17.7], [-1.25, -0.71, 21.06], [-2.5, 7.24, 21.06], [-2.54, 7.29, 24.4], [-1.3, -0.66, 24.39], [-4.37, 6.61, 52.7], [-8.26, 0.8, 51.17], [-5.02, 4.08, 51.24], [-5.64, 1.54, 49.21], [-2.5, 4.81, 49.5], [-4.49, 6.57, 47.48], [-6.28, -0.99, 47.55], [-8.19, 0.81, 45.69], [-5.06, 4.06, 45.69], [-5.68, 1.53, 43.88], [-2.56, 4.78, 43.88], [-4.43, 6.59, 42.07], [-6.31, -1.0, 42.07], [-8.19, 0.81, 40.25], [-5.06, 4.06, 40.25], [-5.68, 1.53, 38.44], [-2.56, 4.78, 38.44], [-4.43, 6.59, 36.63], [-6.31, -1.0, 36.63], [-8.19, 0.81, 34.81], [-5.06, 4.06, 34.81], [-5.72, 1.52, 32.95], [-2.5, 4.8, 33.02], [-4.5, 6.58, 31.01], [-6.35, -1.02, 31.29], [-8.22, 0.8, 29.3], [-5.01, 4.08, 29.34], [-2.61, 4.75, 27.87], [-3.12, 2.28, 52.7], [-7.01, -3.54, 51.17], [-3.77, -0.26, 51.24], [-4.39, -2.79, 49.21], [-1.25, 0.47, 49.5], [-3.24, 2.24, 47.48], [-7.53, 3.35, 47.55], [-6.94, -3.53, 45.69], [-3.81, -0.28, 45.69], [-4.43, -2.8, 43.88], [-1.3, 0.45, 43.88], [-3.18, 2.25, 42.07], [-7.56, 3.34, 42.07], [-6.94, -3.53, 40.25], [-3.81, -0.28, 40.25], [-4.43, -2.8, 38.44], [-1.3, 0.45, 38.44], [-3.18, 2.25, 36.63], [-7.56, 3.34, 36.63], [-6.94, -3.53, 34.81], [-3.81, -0.28, 34.81], [-4.47, -2.81, 32.95], [-1.25, 0.46, 33.02], [-3.24, 2.23, 31.01], [-7.6, 3.32, 31.29], [-6.96, -3.53, 29.32], [-3.75, -0.26, 29.31], [-1.35, 0.43, 27.87]], "relaxed_positions_A": [[-4.99, -2.89, 7.78], [-3.74, -3.61, 7.78], [-3.76, -3.62, 11.1], [-5.01, -2.9, 11.1], [-5.0, -2.89, 14.47], [-3.75, -3.61, 14.47], [-3.75, -3.61, 17.7], [-5.0, -2.89, 17.7], [-5.01, -2.87, 21.05], [-3.76, -3.59, 21.05], [-3.79, -3.56, 24.41], [-5.04, -2.83, 24.41], [-6.24, -0.72, 7.78], [-4.99, -1.44, 7.78], [-5.01, -1.45, 11.1], [-6.27, -0.73, 11.1], [-6.26, -0.72, 14.47], [-5.0, -1.44, 14.47], [-5.0, -1.44, 17.7], [-6.26, -0.72, 17.7], [-6.26, -0.7, 21.05], [-5.01, -1.43, 21.05], [-5.04, -1.39, 24.41], [-6.29, -0.67, 24.41], [-7.49, 1.44, 7.78], [-6.24, 0.72, 7.78], [-6.27, 0.71, 11.1], [-7.52, 1.44, 11.1], [-7.51, 1.44, 14.47], [-6.26, 0.72, 14.47], [-6.26, 0.72, 17.7], [-7.51, 1.44, 17.7], [-7.51, 1.46, 21.05], [-6.26, 0.74, 21.05], [-6.29, 0.78, 24.41], [-7.55, 1.5, 24.39], [-3.74, -0.72, 7.78], [-2.49, -1.44, 7.78], [-2.51, -1.45, 11.1], [-3.76, -0.73, 11.1], [-3.75, -0.72, 14.47], [-2.5, -1.44, 14.47], [-2.5, -1.44, 17.7], [-3.75, -0.72, 17.7], [-3.76, -0.7, 21.05], [-2.51, -1.43, 21.05], [-2.54, -1.39, 24.38], [-3.79, -0.67, 24.4], [-4.99, 1.44, 7.78], [-3.74, 0.72, 7.78], [-3.76, 0.71, 11.1], [-5.01, 1.44, 11.1], [-5.0, 1.44, 14.47], [-3.75, 0.72, 14.47], [-3.75, 0.72, 17.7], [-5.0, 1.44, 17.7], [-5.01, 1.46, 21.05], [-3.76, 0.74, 21.05], [-3.79, 0.78, 24.4], [-5.04, 1.5, 24.41], [-6.24, 3.61, 7.78], [-4.99, 2.89, 7.78], [-5.01, 2.88, 11.1], [-6.27, 3.6, 11.1], [-6.26, 3.61, 14.47], [-5.0, 2.89, 14.47], [-5.0, 2.89, 17.7], [-6.26, 3.61, 17.7], [-6.26, 3.63, 21.05], [-5.01, 2.91, 21.05], [-5.04, 2.94, 24.4], [-6.29, 3.67, 24.41], [-2.49, 1.44, 7.78], [-1.23, 0.72, 7.78], [-1.26, 0.71, 11.1], [-2.51, 1.44, 11.1], [-2.5, 1.44, 14.47], [-1.25, 0.72, 14.47], [-1.25, 0.72, 17.7], [-2.5, 1.44, 17.7], [-2.51, 1.46, 21.05], [-1.26, 0.74, 21.05], [-1.29, 0.78, 24.37], [-2.54, 1.5, 24.38], [-3.74, 3.61, 7.78], [-2.49, 2.89, 7.78], [-2.51, 2.88, 11.1], [-3.76, 3.6, 11.1], [-3.75, 3.61, 14.47], [-2.5, 2.89, 14.47], [-2.5, 2.89, 17.7], [-3.75, 3.61, 17.7], [-3.76, 3.63, 21.05], [-2.51, 2.91, 21.05], [-2.54, 2.94, 24.38], [-3.79, 3.67, 24.38], [-4.99, 5.78, 7.78], [-3.74, 5.06, 7.78], [-3.76, 5.05, 11.1], [-5.01, 5.77, 11.1], [-5.0, 5.78, 14.47], [-3.75, 5.06, 14.47], [-3.75, 5.06, 17.7], [-5.0, 5.78, 17.7], [-5.01, 5.8, 21.05], [-3.76, 5.08, 21.05], [-3.79, 5.11, 24.37], [-5.04, 5.83, 24.39], [-6.24, -5.06, 7.78], [-7.49, 2.89, 7.78], [-7.52, 2.88, 11.1], [-6.27, -5.07, 11.1], [-6.26, -5.06, 14.47], [-7.51, 2.89, 14.47], [-7.51, 2.89, 17.7], [-6.26, -5.06, 17.7], [-6.26, -5.04, 21.05], [-7.51, 2.91, 21.05], [-7.55, 2.94, 24.4], [-6.29, -5.0, 24.39], [-1.23, 3.61, 7.78], [-6.24, -3.61, 7.78], [-6.27, -3.62, 11.1], [-1.26, 3.6, 11.1], [-1.25, 3.61, 14.47], [-6.26, -3.61, 14.47], [-6.26, -3.61, 17.7], [-1.25, 3.61, 17.7], [-1.26, 3.63, 21.05], [-6.26, -3.59, 21.05], [-6.29, -3.56, 24.4], [-1.29, 3.67, 24.39], [-2.49, 5.78, 7.78], [-7.49, -1.44, 7.78], [-7.52, -1.45, 11.1], [-2.51, 5.77, 11.1], [-2.5, 5.78, 14.47], [-7.51, -1.44, 14.47], [-7.51, -1.44, 17.7], [-2.5, 5.78, 17.7], [-2.51, 5.8, 21.05], [-7.51, -1.43, 21.05], [-7.54, -1.39, 24.38], [-2.54, 5.83, 24.35], [-1.23, -0.72, 7.78], [-2.49, 7.22, 7.78], [-2.51, 7.21, 11.1], [-1.26, -0.73, 11.1], [-1.25, -0.72, 14.47], [-2.5, 7.22, 14.47], [-2.5, 7.22, 17.7], [-1.25, -0.72, 17.7], [-1.26, -0.7, 21.05], [-2.51, 7.24, 21.05], [-2.54, 7.28, 24.36], [-1.29, -0.67, 24.36], [-4.37, 6.61, 52.59], [-8.25, 0.79, 51.06], [-5.01, 4.08, 51.12], [-5.64, 1.54, 49.09], [-2.5, 4.81, 49.39], [-4.48, 6.57, 47.37], [-6.27, -0.99, 47.44], [-8.18, 0.81, 45.58], [-5.05, 4.06, 45.58], [-5.68, 1.53, 43.77], [-2.55, 4.78, 43.77], [-4.43, 6.59, 41.96], [-6.3, -1.0, 41.96], [-8.18, 0.81, 40.14], [-5.05, 4.06, 40.14], [-5.68, 1.53, 38.33], [-2.55, 4.78, 38.33], [-4.43, 6.59, 36.51], [-6.3, -1.0, 36.51], [-8.18, 0.81, 34.7], [-5.05, 4.06, 34.7], [-5.68, 1.53, 32.89], [-2.53, 4.78, 32.9], [-4.49, 6.57, 30.91], [-6.35, -1.0, 31.24], [-8.17, 0.81, 29.21], [-5.05, 4.04, 29.22], [-2.63, 4.76, 27.81], [-3.11, 2.28, 52.59], [-7.0, -3.54, 51.06], [-3.76, -0.26, 51.12], [-4.39, -2.79, 49.09], [-1.25, 0.47, 49.39], [-3.23, 2.24, 47.37], [-7.53, 3.35, 47.44], [-6.93, -3.53, 45.58], [-3.8, -0.28, 45.58], [-4.43, -2.81, 43.77], [-1.3, 0.45, 43.77], [-3.17, 2.25, 41.96], [-7.55, 3.33, 41.96], [-6.93, -3.53, 40.14], [-3.8, -0.28, 40.14], [-4.43, -2.81, 38.33], [-1.3, 0.45, 38.33], [-3.17, 2.25, 36.51], [-7.55, 3.33, 36.51], [-6.93, -3.53, 34.7], [-3.8, -0.28, 34.7], [-4.43, -2.8, 32.89], [-1.28, 0.45, 32.9], [-3.24, 2.24, 30.91], [-7.6, 3.33, 31.24], [-6.92, -3.52, 29.21], [-3.79, -0.28, 29.22], [-1.37, 0.43, 27.81]], "largest_force_eV_per_A": 0.02}, "notes_on_the_results": {"warnings": ["SnTe's bare levels, and so the dipole, are those of its partly filled plane, and may be far from a real surface's. So may the line-up, where the crystals hardly bond.", "Over the whole zone, and with spin–orbit coupling, HSE06 leaves SnTe next to no gap, so it has no band edges to line up."], "why_null": "Values of hse06_gap_eV, bare_ionisation_energy_eV, bare_electron_affinity_eV, valence_offset_eV, conduction_offset_eV and alignment that aren't known to be sound are left out."}, "run_times": ["structure search with the learned potential PET-MAD and D3 (212 atoms): 1,465 s on 16 vCPUs (AMD EPYC).", "r²SCAN+rVV10 potentials and edges of a bulk crystal in our DFT code, 2 runs (2 to 4 atoms): 3 to 4 s each on 16 vCPUs (AMD EPYC).", "HSE06 band edges of a bulk crystal in our DFT code, 2 runs (2 to 4 atoms): 4 s each on 16 vCPUs (AMD EPYC).", "r²SCAN+rVV10 relaxation of a slab in our DFT code, 3 runs (56 to 212 atoms): 29 to 311 s each on 16 vCPUs (AMD EPYC).", "r²SCAN+rVV10 single point of a slab in our DFT code, 3 runs (56 to 212 atoms): 53 to 378 s each on 16 vCPUs (AMD EPYC).", "HSE06 band edges of BN, at listed points and over the zone, in our DFT code (4 atoms): 6 s on 16 vCPUs (AMD EPYC).", "HSE06 band edges of SnTe, at listed points and over the zone, in our DFT code (2 atoms): 7 s on 16 vCPUs (AMD EPYC).", "HSE06 band edges of SnTe over the zone, without and with spin–orbit coupling, each started from r²SCAN, in our DFT code (2 atoms): 16 s on 16 vCPUs (Intel Xeon)."]}